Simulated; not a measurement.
{"material": "MoB", "structure_type": "space group Cmcm", "space_group": "Cmcm (63)", "method": "Plane-wave PAW DFT, on a perfect, fully ordered crystal. r²SCAN, PBEsol and RPBE each relaxed it at 0 K within its space group, and searched its primitive cell for a lower electronic or magnetic state. Each keeps its own lattice. The main method is r²SCAN, whose lattice and moments any further method takes, with no such search. Spin–orbit coupling is left out unless it's named. The values are thermal means at 295 K over the interpolated bands' Fermi surface, of both spins. ρλ is the resistivity times the mean free path if every state has the same path, and at equal specularity and reflection a lower one usually means that walls and grain boundaries cost less. Its mean is that of the mean conductivity. The ballistic conductance is per area of the named plane. Sheets are counted in the double-zone scheme where the space group sticks bands together. A separate HSE06 run did search for a lower state, and the doubts give its result. These values have no lab check of their own.", "conventional_cell_by_method": {"r²SCAN": {"a_A": 3.147, "b_A": 8.4926, "c_A": 3.0827}, "PBEsol": {"a_A": 3.1323, "b_A": 8.4578, "c_A": 3.0695}, "RPBE": {"a_A": 3.1724, "b_A": 8.5602, "c_A": 3.1022}}, "primitive_cell_in_r²SCAN": {"vectors_A": [[1.5735, -4.2463, 0.0], [1.5735, 4.2463, 0.0], [0.0, 0.0, 3.0827]], "fractional_sites": [["Mo", 0.8556, 0.1444, 0.25], ["Mo", 0.1444, 0.8556, 0.75], ["B", 0.5598, 0.4402, 0.25], ["B", 0.4402, 0.5598, 0.75]]}, "by_method": {"r²SCAN": {"rho_lambda_1e-16_ohm_m2": {"along a": 9.13, "along b": 7.88, "along c": 5.68, "mean": 7.27}, "ballistic_conductance_1e15_S_m2": {"(001)": 1.23, "(100)": 0.906, "(010)": 0.975, "(110)": 0.925, "(101)": 1.05, "(011)": 1.19, "(111)": 1.04, "mean over all planes": 1.03}, "area_of_both_spins_per_A2": 42.0, "mean_speed_1e5_m_s": 7.01, "states_per_eV_and_atom": 0.426}, "PBEsol": {"rho_lambda_1e-16_ohm_m2": {"along a": 8.68, "along b": 7.62, "along c": 5.66, "mean": 7.09}, "ballistic_conductance_1e15_S_m2": {"(001)": 1.25, "(100)": 0.942, "(010)": 1.01, "(110)": 0.96, "(101)": 1.07, "(011)": 1.2, "(111)": 1.07, "mean over all planes": 1.06}, "area_of_both_spins_per_A2": 43.1, "mean_speed_1e5_m_s": 6.77, "states_per_eV_and_atom": 0.447}, "RPBE": {"rho_lambda_1e-16_ohm_m2": {"along a": 8.97, "along b": 7.9, "along c": 5.77, "mean": 7.29}, "ballistic_conductance_1e15_S_m2": {"(001)": 1.22, "(100)": 0.913, "(010)": 0.974, "(110)": 0.931, "(101)": 1.05, "(011)": 1.18, "(111)": 1.04, "mean over all planes": 1.03}, "area_of_both_spins_per_A2": 41.9, "mean_speed_1e5_m_s": 6.46, "states_per_eV_and_atom": 0.475}, "r²SCAN with spin–orbit coupling": {"rho_lambda_1e-16_ohm_m2": {"along a": 9.26, "along b": 7.88, "along c": 5.71, "mean": 7.32}, "ballistic_conductance_1e15_S_m2": {"(001)": 1.22, "(100)": 0.895, "(010)": 0.972, "(110)": 0.915, "(101)": 1.04, "(011)": 1.18, "(111)": 1.04, "mean over all planes": 1.03}, "area_of_both_spins_per_A2": 41.8, "mean_speed_1e5_m_s": 6.96, "states_per_eV_and_atom": 0.428}, "LAK": {"rho_lambda_1e-16_ohm_m2": {"along a": 9.36, "along b": 8.0, "along c": 5.63, "mean": 7.33}, "ballistic_conductance_1e15_S_m2": {"(001)": 1.23, "(100)": 0.891, "(010)": 0.96, "(110)": 0.91, "(101)": 1.04, "(011)": 1.19, "(111)": 1.04, "mean over all planes": 1.02}, "area_of_both_spins_per_A2": 41.7, "mean_speed_1e5_m_s": 7.09, "states_per_eV_and_atom": 0.417}, "TASK": {"rho_lambda_1e-16_ohm_m2": {"along a": 9.25, "along b": 7.96, "along c": 5.66, "mean": 7.31}, "ballistic_conductance_1e15_S_m2": {"(001)": 1.23, "(100)": 0.898, "(010)": 0.967, "(110)": 0.917, "(101)": 1.05, "(011)": 1.19, "(111)": 1.04, "mean over all planes": 1.03}, "area_of_both_spins_per_A2": 41.8, "mean_speed_1e5_m_s": 7.31, "states_per_eV_and_atom": 0.407}, "HSE06": {"rho_lambda_1e-16_ohm_m2": {"along a": 9.9, "along b": 8.34, "along c": 5.54, "mean": 7.47}, "ballistic_conductance_1e15_S_m2": {"(001)": 1.24, "(100)": 0.855, "(010)": 0.925, "(110)": 0.875, "(101)": 1.03, "(011)": 1.2, "(111)": 1.02, "mean over all planes": 1.0}, "area_of_both_spins_per_A2": 40.9, "mean_speed_1e5_m_s": 8.0, "states_per_eV_and_atom": 0.362}}, "mean_rho_lambda": {"range_across_methods_as_percent_of_their_mean": 5.3, "over_copper's_in_the_same_functional": {"r²SCAN": 1.11, "PBEsol": 1.09, "RPBE": 1.05, "r²SCAN with spin–orbit coupling": 1.11, "LAK": 1.11, "TASK": 1.11, "HSE06": 1.14}}, "sheets_in_r²SCAN_at_0_K_with_at_least_1_percent_of_the_area": [{"copies": 1, "form": "open", "percent_of_the_area": 94.0, "mean_speed_1e5_m_s": 6.98}, {"copies": 2, "form": "closed, around electrons", "percent_of_the_area": 4.1, "mean_speed_1e5_m_s": 6.97}, {"copies": 2, "form": "closed, around electrons", "percent_of_the_area": 2.4, "mean_speed_1e5_m_s": 7.35}], "percent_of_the_projected_states_within_0.1_eV_of_the_Fermi_level_in_r²SCAN": {"Mo s": 1, "Mo p": 1, "Mo d": 88, "B p": 10}, "notes_on_the_results": {"doubts": ["In HSE06 the program warned of a possible lower state, with a gap or unpaired spins, though true metals can get that warning too. A search of the primitive cell found none."]}, "run_times": ["r²SCAN relaxation of the crystal, with a search for lower electronic states, in the DFT code (4 atoms): 60 s on 32 vCPUs (AMD EPYC).", "PBEsol relaxation of the crystal, with a search for lower electronic states, in the DFT code (4 atoms): 81 s on 32 vCPUs (Intel Xeon).", "RPBE relaxation of the crystal, with a search for lower electronic states, in the DFT code (4 atoms): 87 s on 32 vCPUs (Intel Xeon).", "r²SCAN Fermi surface, in the DFT code (4 atoms): 13 s on 16 vCPUs (AMD EPYC).", "PBEsol Fermi surface, in the DFT code (4 atoms): 27 s on 16 vCPUs (Intel Xeon).", "RPBE Fermi surface, in the DFT code (4 atoms): 7 s on 16 vCPUs (AMD EPYC).", "r²SCAN with spin–orbit coupling Fermi surface, in the DFT code (4 atoms): 65 s on 16 vCPUs (Intel Xeon).", "LAK Fermi surface, in the DFT code (4 atoms): 10 s on 16 vCPUs (AMD EPYC).", "TASK Fermi surface, in the DFT code (4 atoms): 35 s on 16 vCPUs (Intel Xeon).", "HSE06 Fermi surface, in the DFT code (4 atoms): 20 s on 16 vCPUs (AMD EPYC).", "HSE06 Fermi surface after a search for lower electronic states, in the DFT code (4 atoms): 66 s on 16 vCPUs (AMD EPYC)."]}